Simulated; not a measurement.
{"property": "nucleation of a metal on a surface: a small cluster, flat against heaped", "metal": "Rh", "atoms": 5, "substrate": "β-Si₃N₄(10-10) with 4.5 NH₂ and 4.5 NH per nm²", "series": ["Rh clusters on β-Si₃N₄(10-10) with 4.5 NH₂ and 4.5 NH per nm², by the number of atoms", "Clusters of 5 atoms on β-Si₃N₄(10-10) with 4.5 NH₂ and 4.5 NH per nm², by the metal", "Clusters of 5 Rh atoms, by the substrate"], "slab": "The slab was cut from the bulk crystal, with six planes of Si. Its lowest layers are held at the bulk's places, and their cut bonds are capped with H. Its top was annealed with the learned potential PET-MAD-S 1.6, and r²SCAN+rVV10 then chose among several forms. Its cell has 120 atoms.", "method": "Plane-wave PAW DFT, with a dipole correction, a 2×2 k-mesh and 0.03 eV of Gaussian smearing, from which the energies are extrapolated to none. r²SCAN+rVV10 (cutoff 510 eV) chose the structures. PBEsol (510 eV) and rev-vdW-DF2 (510 eV) relaxed those again wherever they give a value, with no wider search. All are on r²SCAN+rVV10's lattice. In the DFT code each final energy had a search for lower electronic states with collinear spins, which doesn't try every magnetic order. There is no spin–orbit, zero-point or thermal term, and no vibrations were calculated. The free atom is in each method's lowest state, which needn't be the real atom's.", "search": "The learned potentials PET-MAD-S v1.6.0 and PET-OMat-S v1.0.0 (with D3) and a third one relaxed 550 random, grown and altered starts, some of them as deep as the lone adatom, and any that split or came within 4.3 Å of its periodic image was dropped. r²SCAN+rVV10 at 450 eV on a 1×1 k-mesh shifted off Γ began to relax 47 of their low structures, and went on with 11, of which 3 had the full settings. A potential also chose some of the relaxations' steps, but every structure here ends on DFT's own forces (at most 0.06 eV/Å, or 0.08 in the other relaxed methods).", "definitions": "A cluster is heaped if an atom sits on top of others, or stands over 1.2 Å above one and clearly further from the slab, so an upright one counts. Any other is called flat, and can be tilted, puckered or even three-dimensional. Either may be a saddle. One under which a bond of the slab has parted counts apart, as reacted. Reactions, alloying and defects weren't searched for. But for their difference, the energies are of the lower of flat and heaped, and a positive binding is a gain.", "known_errors": "This method missed our own marks against measurements. In r²SCAN+rVV10, dimers' binding on metals had a median error of 47% (0.09 eV; always guessing the measured median gives 34%), too strong in 6 of 14, with the right sign in 10 of 11 changes over 0.1 eV. Lone atoms' binding, nearly all on metals, had a median error of 26% (0.53 eV; always guessing the measured median gives 15%), too strong in 21 of 26, with the right sign in 48 of 62 changes over 0.1 eV. Whether the flat cluster of six is the lower gave the observed wetting in 50 of 59 pairs, and wrongly said 'wets' in 9 and 'does not wet' in 0, while guessing that metals alone are wetted gets 50. No nitride, silica or passivated face was among these. A search of twice the effort from another seed, on 25 random pairs of this sort, ended over 0.1 eV lower for 8 of 129 structures and as much higher for 1 (by at most 1.2 eV, or 11% of that one's binding against free atoms). It found 6 forms that the first hadn't, and missed 3. With a denser mesh (and a metal one layer thicker) or a wider sheet, the binding per atom of 12 clusters of four against free atoms moved by at most 0.09 eV (2%). Heaped less flat moved by at most 0.11 eV (10% of its mean size), but for one case whose new search missed the lowest heap, by 2.0 eV.", "doubts": ["Some of these results are doubtful; see the notes after them."], "energies_eV": {"heaped less flat, for the whole cluster (positive if flat is lower)": {"r²SCAN+rVV10": -2.0, "PBEsol": -1.71}, "binding per atom, against lone adatoms": {"r²SCAN+rVV10": 1.43, "PBEsol": 1.35, "rev-vdW-DF2": 1.52}, "binding of the last atom, against a lone adatom": {"r²SCAN+rVV10": 2.05, "PBEsol": 1.77, "rev-vdW-DF2": 2.03}, "energy per atom over the bulk metal": {"r²SCAN+rVV10": 2.34, "PBEsol": 2.37, "rev-vdW-DF2": 2.25}, "binding per atom, against free atoms": {"r²SCAN+rVV10": 3.45, "PBEsol": 4.31, "rev-vdW-DF2": 3.86}, "binding against two clusters, of 3 and 2 atoms": {"r²SCAN+rVV10": 3.54, "PBEsol": 3.66, "rev-vdW-DF2": 3.62}}, "agreement_on_the_sign": {"heaped less flat, for the whole cluster (positive if flat is lower)": "all 2 methods agree", "binding per atom, against lone adatoms": "all 3 methods agree"}, "changes_of_form": ["In rev-vdW-DF2 the flat cluster reacted with the surface."], "structures_in_r²SCAN+rVV10": {"surface_cell_ang": [[11.56, 0.0], [-1.57, 11.45]], "flat": {"shape": "planar", "raised_atoms": 0, "distances_between_neighbours_ang": [2.47, 2.5, 2.5, 2.5, 2.53, 2.55, 2.64], "each_atom's_nearest_in_the_slab_ang": ["N 2.29, H 2.41", "N 2.12, N 2.15, Si 2.38", "N 2.21, Si 2.49", "N 2.04, H 2.34", "Si 2.34, N 2.35, N 2.35"], "heights_over_the_clean_slab's_highest_atom_but_H_ang": [-0.16, 0.4, 0.16, -0.27, -0.18], "largest_move_of_a_slab_atom_but_H_ang": 1.37, "bader_charge_e": -0.39, "atoms'_Hirshfeld_moments_muB": [0.8, 0.0, -0.4, -0.3, -0.9], "moment_of_the_cell_muB": -1.0, "highest_filled_and_lowest_empty_level_on_the_mesh_from_the_vacuum_eV": [-3.61, -3.02], "binding_within_the_cluster_lifted_off_and_frozen_eV": 11.3, "binding_of_that_frozen_cluster_to_the_slab_eV": 3.93, "distance_to_its_periodic_image_ang": 6.7, "atoms_from_its_middle_ang": ["Rh -0.23 -0.82 -0.15", "Rh 1.49 0.90 0.41", "Rh -0.95 1.54 0.17", "Rh -2.65 -0.19 -0.26", "Rh 2.34 -1.43 -0.17"], "nearest_slab_atoms_ang": ["N -2.99 0.24 -2.23", "N 1.47 3.02 0.20", "N 3.61 1.18 0.17", "N -1.54 3.67 0.03", "N -0.64 -1.78 -2.19", "Si 3.02 0.41 -1.44", "H -3.78 0.90 -2.00", "N 4.66 -1.78 -0.02", "N 2.00 -0.88 -2.43", "Si 0.81 2.20 -1.47", "H 0.07 -2.48 -1.88", "H 2.42 3.35 0.34", "H 0.86 3.53 0.82", "H -2.51 3.79 0.33", "H 4.19 0.67 0.82", "H 3.92 2.15 0.14", "H -1.01 4.29 0.63", "Si 0.37 -0.50 -2.90", "H 1.62 -3.99 -1.32", "H 5.12 -1.13 0.60", "N -0.17 1.09 -2.60", "Si 2.51 -2.46 -2.89", "N 2.42 1.89 -2.17", "H 4.93 -2.71 0.32", "H -4.02 -2.81 0.54", "Si -1.39 4.07 -1.71", "Si 5.11 -1.60 -1.72", "Si -1.81 1.39 -2.91", "N 1.43 -3.67 -2.27", "N 4.15 -2.83 -2.44", "Si -3.87 -0.94 -3.23", "N -4.77 -1.93 -2.12", "N 4.62 -0.03 -2.16", "N -2.45 2.95 -2.47"]}, "heaped": {"shape": "three-dimensional", "raised_atoms": 1, "distances_between_neighbours_ang": [2.36, 2.45, 2.45, 2.46, 2.48, 2.51, 2.65, 2.78], "each_atom's_nearest_in_the_slab_ang": ["N 2.24", "H 3.71", "N 2.19, N 2.25, H 2.46, N 2.50", "N 2.23", "N 2.13, Si 2.20, N 2.23"], "heights_over_the_clean_slab's_highest_atom_but_H_ang": [0.69, 1.7, -0.76, 0.78, 0.41], "largest_move_of_a_slab_atom_but_H_ang": 1.42, "bader_charge_e": -0.43, "atoms'_Hirshfeld_moments_muB": [0.6, 0.4, 0.0, 0.0, 0.0], "moment_of_the_cell_muB": 1.0, "highest_filled_and_lowest_empty_level_on_the_mesh_from_the_vacuum_eV": [-3.19, -2.37], "binding_within_the_cluster_lifted_off_and_frozen_eV": 12.19, "binding_of_that_frozen_cluster_to_the_slab_eV": 5.04, "distance_to_its_periodic_image_ang": 8.5, "atoms_from_its_middle_ang": ["Rh -1.52 -1.78 0.13", "Rh 0.22 -0.55 1.13", "Rh -0.22 -0.31 -1.32", "Rh -0.42 1.63 0.21", "Rh 1.93 1.01 -0.15"], "nearest_slab_atoms_ang": ["N 2.93 2.88 -0.45", "N -1.74 0.12 -2.84", "Si 2.08 2.15 -2.03", "N -0.38 3.74 -0.50", "N 3.90 0.05 -0.55", "N -2.88 -3.44 -0.50", "N 0.48 -1.86 -2.81", "H -2.37 0.54 -2.16", "N 0.99 1.00 -3.08", "H 0.98 -2.40 -2.10", "H 3.65 -0.89 -0.25", "H 0.42 4.10 0.01", "H 2.54 3.55 0.20", "H 3.92 2.78 -0.27", "H -2.51 -4.27 -0.06", "H -3.80 -3.21 -0.13", "Si -0.65 1.33 -3.48", "Si 1.52 -0.60 -3.46", "H -1.19 4.27 -0.18", "H 4.64 0.39 0.06", "Si 4.15 0.21 -2.29", "H -4.68 -1.30 0.00", "N 3.65 1.76 -2.77", "Si -2.96 -3.55 -2.25", "H -0.62 -5.04 0.07"]}}, "lone_adatom": {"binding_against_the_free_atom_eV": {"r²SCAN+rVV10": 2.02, "PBEsol": 2.96, "rev-vdW-DF2": 2.34}, "in_r²SCAN+rVV10": {"each_atom's_nearest_in_the_slab_ang": ["N 2.17, N 2.19, H 2.21, N 2.30, Si 2.46, H 2.49"], "heights_over_the_clean_slab's_highest_atom_but_H_ang": [-0.72], "largest_move_of_a_slab_atom_but_H_ang": 0.45, "bader_charge_e": -0.09, "atoms'_Hirshfeld_moments_muB": [0.8], "moment_of_the_cell_muB": 1.0, "highest_filled_and_lowest_empty_level_on_the_mesh_from_the_vacuum_eV": [-3.17, -1.4]}}, "free_atom's_unpaired_electrons": {"r²SCAN+rVV10": 3.0, "PBEsol": 3.0, "rev-vdW-DF2": 3.0, "HSE06+D3(BJ)": 3.0}, "bulk_metal_cohesive_energy_eV": {"r²SCAN+rVV10": 5.79, "PBEsol": 6.67, "rev-vdW-DF2": 6.11}, "clean_slab_in_r²SCAN+rVV10": {"band_edges_from_the_vacuum_on_a_2x2_mesh_through_Gamma_eV": [-4.8, -0.71]}, "other_runs": "Those of the lone adatom, the clean slab and the other references are in this pair's record of two atoms, and each smaller cluster's in its own.", "notes_on_the_results": {"doubts": ["The lone adatom lies 0.7 Å below the slab's highest atom but H, and so in the surface or a hollow of it.", "Under the flat cluster of 4, a slab atom over 4.5 Å away moved by 1.2 Å, so its energy may include a change of the surface itself.", "Under the heaped cluster of 4, a slab atom over 4.5 Å away moved by 1.4 Å, so its energy may include a change of the surface itself.", "An atom of the heaped cluster of 4 lies 0.8 Å below the slab's highest atom but H, and so in the surface or a hollow of it.", "Under the flat cluster, a slab atom over 4.5 Å away moved by 1.3 Å, so its energy may include a change of the surface itself.", "Under the heaped cluster, a slab atom over 4.5 Å away moved by 0.9 Å, so its energy may include a change of the surface itself.", "An atom of the heaped cluster lies 0.8 Å below the slab's highest atom but H, and so in the surface or a hollow of it."]}, "run_times": ["relaxations with a learned potential, and not DFT, 5 runs (125 atoms): 1 to 50 s each on one shared H100.", "search for a cluster's structures on the learned potential PET-MAD-S v1.6.0 (125 atoms): 940 s on 8 vCPUs (AMD EPYC).", "search for a cluster's structures on the learned potential PET-OMat-S v1.0.0 (125 atoms): 607 s on 8 vCPUs (AMD EPYC).", "r²SCAN+rVV10 points of a first look at a cluster, in the DFT code, 9 runs (125 atoms): 117 to 408 s each on 8 vCPUs (AMD EPYC, Intel Xeon).", "r²SCAN+rVV10 points of a first look at a cluster (first steps chosen on PET-MAD-S v1.6.0, corrected to them), in the DFT code, 9 runs (125 atoms): 142 to 443 s each on 8 vCPUs (AMD EPYC, Intel Xeon).", "r²SCAN+rVV10 points of a first look at a cluster (first steps chosen on PET-OMat-S v1.0.0, corrected to them), in the DFT code, 10 runs (125 atoms): 180 to 465 s each on 8 vCPUs (AMD EPYC, Intel Xeon).", "r²SCAN+rVV10 points that relax a cluster (first steps chosen on PET-MAD-S v1.6.0, corrected to them), in the DFT code, 3 runs (125 atoms): 210 to 628 s each on 8 vCPUs (AMD EPYC, Intel Xeon).", "r²SCAN+rVV10 points that relax a cluster, in the DFT code (125 atoms): 223 s on 8 vCPUs (Intel Xeon).", "r²SCAN+rVV10 points that relax a cluster (first steps chosen on PET-OMat-S v1.0.0, corrected to them), in the DFT code, 2 runs (125 atoms): 298 to 468 s each on 8 vCPUs (AMD EPYC, Intel Xeon).", "r²SCAN+rVV10 points that relax a cluster, with the search for lower states (first steps chosen on PET-MAD-S v1.6.0, corrected to them), in the DFT code (125 atoms): 1,781 s on 16 vCPUs (Intel Xeon).", "r²SCAN+rVV10 points that relax a cluster, with the search for lower states, in the DFT code (125 atoms): 509 s on 16 vCPUs (AMD EPYC).", "search for a cluster's structures at the lone adatom's depth, on the learned potential PET-MAD-S v1.6.0, 3 runs (125 atoms): 325 to 541 s each on 16 vCPUs (AMD EPYC, Intel Xeon).", "search for a cluster's structures at the lone adatom's depth, on the learned potential PET-OMat-S v1.0.0, 3 runs (125 atoms): 235 to 274 s each on 16 vCPUs (AMD EPYC).", "r²SCAN+rVV10 points that relax a cluster, with the search for lower states (first steps chosen on PET-OMat-S v1.0.0, corrected to them), in the DFT code (125 atoms): 1,953 s on 16 vCPUs (Intel Xeon).", "r²SCAN+rVV10 points of a first look at a cluster (first steps chosen on PET-MAD-S v1.6.0, corrected to them), in the DFT code, 10 runs (125 atoms): 23 to 48 s each on one H100.", "r²SCAN+rVV10 points of a first look at a cluster (first steps chosen on PET-OMat-S v1.0.0, corrected to them), in the DFT code, 8 runs (125 atoms): 22 to 51 s each on one H100.", "r²SCAN+rVV10 points that relax a cluster (first steps chosen on PET-MAD-S v1.6.0, corrected to them), in the DFT code, 3 runs (125 atoms): 32 to 80 s each on one H100.", "r²SCAN+rVV10 points that relax a cluster (first steps chosen on PET-OMat-S v1.0.0, corrected to them), in the DFT code, 2 runs (125 atoms): 21 to 71 s each on one H100.", "PBEsol points that relax a cluster, with the search for lower states (first steps chosen on PET-OMat-S v1.0.0, corrected to them), in the DFT code (125 atoms): 706 s on 16 vCPUs (Intel Xeon).", "rev-vdW-DF2 points that relax a cluster, with the search for lower states (first steps chosen on PET-OMat-S v1.0.0, corrected to them), in the DFT code (125 atoms): 1,807 s on 16 vCPUs (Intel Xeon).", "r²SCAN+rVV10 single points of a cluster lifted off its slab, with the search for lower states, in the DFT code, 2 runs (5 atoms): 262 to 547 s each on 8 vCPUs (AMD EPYC, Intel Xeon).", "PBEsol points that relax a cluster, with the search for lower states, in the DFT code (125 atoms): 344 s on 16 vCPUs (AMD EPYC).", "rev-vdW-DF2 points that relax a cluster, with the search for lower states, in the DFT code (125 atoms): 329 s on 16 vCPUs (AMD EPYC)."]}